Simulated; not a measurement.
{"formula": "RbCuF3", "space_group": "P4/mbm", "property": "refractive index and optical absorption", "method": {"name": "r²SCAN by independent particles, moved to HSE06's gap, without excitons, local fields, phonons or spin–orbit coupling", "program": "dft", "known_error": "We have no test on magnets, and in our tests on 54 other crystals with direct gaps over 1.2 eV, it missed the refractive index measured below the gap by 3% on average."}, "notes": ["The onsets share the error of HSE06's gap. In our tests on 44 magnetic insulators of 3d metals, HSE06 missed the measured gap, mostly an edge of absorption, by 0.7 eV on average, and was usually too wide.", "The remaining notes are on the crystal's structure and ground state.", "r²SCAN can choose the wrong magnetic order, or give one to a crystal that really has none."], "caution": "Some of these results are doubtful; see the notes after them.", "values": {"refractive_index_at_long_wavelengths": 1.61, "electronic_permittivity": 2.61, "refractive_index_at_589_nm": 1.65, "refractive_index_at_589_nm_by_polarisation": {"across c": 1.63, "along c": 1.67}, "birefringence_at_long_wavelengths": 0.038, "birefringence_at_589_nm": 0.04, "abbe_number": 24, "onset_of_direct_absorption_at_1_per_μm_eV": 4.64, "onset_above_band_gap_eV": 0.03, "onset_of_direct_absorption_at_10_per_μm_eV": 4.64, "direct_absorption_at_589_nm_per_μm": 0, "efficiency_of_an_ideal_solar_cell_0.5_μm_thick_by_direct_absorption_percent": 0.0}, "structure": {"cell": {"a": 6.008, "c": 3.932}, "sites": [["Rb", "2a", 0, 0, 0], ["Cu", "2c", 0, 0.5, 0.5], ["F", "2d", 0, 0.5, 0], ["F", "4h", 0.2209, 0.7209, 0.5]], "relaxed_in": "r²SCAN", "starting_structure": "a guess, made by putting other elements into another crystal's structure, and relaxing or resizing it with learned potentials"}, "ground_state": {"method": "r²SCAN", "program": "dft", "energy_above_hull_meV_per_atom": 0, "magnetic_order": "antiferromagnetic"}, "notes_on_the_results": {"notes": ["Every transition is moved up by 3.01 eV, which makes the least direct gap 4.64 eV, as in HSE06. The band gap in HSE06 is 4.62 eV, and without phonons nothing is absorbed between the two.", "The transition across r²SCAN's least direct gap is weak: its Kane energy 2|p|²/m is 0.13 eV, as a mean over polarisations (0.20 across c and 0.00 along c). No transition at that point up to 3.0 eV higher has a mean Kane energy of 1 eV. But absorption is strong just above that gap, so the transition across the least direct gap doesn't describe the edge.", "Some polarisation reaches 1 per μm at 4.64 eV, and at 4.77 eV all of them do, a spread of 0.12 eV. By axis, it is first reached at 4.64 eV across c and 4.77 eV along c.", "Up to 12 eV, the mean ε₂, smoothed by 0.1 eV, has 5 peaks, of which the lowest in energy and the most prominent are 4.6 at 4.8 eV, 2.5 at 5.4 eV, 0.50 at 7.6 eV and 1.2 at 8.9 eV.", "The shift exceeds the gap that it corrects, so the strength of the absorption near the edge is uncertain. Where that absorption is strong, the index is uncertain too, even at long wavelengths. In a magnet one shift for all transitions is crude, and those within an ion's own shell, which colour many such crystals, are missing.", "The remaining notes are on the crystal's structure and ground state.", "Without a U, the gap in r²SCAN of a compound with moments on an open d shell can be several times too narrow."]}, "run_times": {"this_property": ["HSE06 single point with band energies (20 atoms, 32 k-points, bands at 3 k-points, spin-polarised): 51 s on 16 vCPUs (Intel Xeon).", "r²SCAN single point with independent-particle optics (20 atoms, 150 k-points, 75-point k-mesh for the optics, 159 bands, k·p interpolation between the k-points, spin-polarised): 44 s on 16 vCPUs (Intel Xeon).", "r²SCAN single point with independent-particle optics (20 atoms, 150 k-points, 1 k-point for the optics, 29 empty bands, spin-polarised): 18 s on 16 vCPUs (Intel Xeon).", "Together these used 30 vCPU-minutes."]}}